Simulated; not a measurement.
{"series": "Adsorption of SiMe3Cl on monoclinic HfO₂(001)", "what_changes": "how the surface is ended", "about": "These values are gathered from the members' own records, and the series may have further members that aren't given here. A pair of members is compared in the methods that have both. The methods disagree on it if two put it in opposite orders, each by more than any stated margin, and it's otherwise too close to tell if one is within that margin. Signs are counted likewise. A percentage is null where the mean size is within the margin. Agreement between methods doesn't show that they're right.", "quantities": [{"quantity": "adsorption energy, in eV", "methods_and_checks": ["Plane-wave PAW DFT, with one adsorbate in a periodic slab's cell. A learned potential proposed the poses, r²SCAN+rVV10 relaxed the best, and the other functionals took its lowest structure, which they relaxed again on metals and left as it was elsewhere, so another form may be lower in them. Each value is for the lowest structure found in which the adsorbate stays whole, counted from the clean slab and the free adsorbate, and is negative for binding. A member that reacted in every start, or in effect in its lowest structure, is missing. Reactions weren't searched for and no barrier was calculated, so a member with no remark on a lower product may be only metastable too. Members can also differ in their cell, as each one's coverage shows, and unlike surfaces in their slab's thickness and in how fully they're ended."], "members": [{"member": "bare monoclinic HfO₂(001)", "note": "0.9 per nm²; Cl bonded to the surface's Hf at 2.62 Å, with 1 Hf–O bond of the slab opened; counted from a metastable form of the clean slab; the search also met a lower product of a reaction, at -3.11 eV in r²SCAN+rVV10; its class is unchecked against measurements", "r²SCAN+rVV10": -1.39, "rev-vdW-DF2": -1.12, "RPBE-D3": -0.99, "HSE06-D3": -1.56, "ωB97M-V": -1.38}, {"member": "fluorinated monoclinic HfO₂(001), with 7.6 bridging F per nm²", "note": "0.9 per nm²; Cl bonded to the surface's Hf at 2.81 Å; counted from a metastable form of the clean slab; the search also met a lower product of a reaction, at -1.47 eV in r²SCAN+rVV10; its class is unchecked against measurements", "r²SCAN+rVV10": -0.83, "rev-vdW-DF2": -0.68, "RPBE-D3": -0.64, "HSE06-D3": -0.91, "ωB97M-V": -0.88}, {"member": "aminated monoclinic HfO₂(001), with 3.8 bridging NH₂ and 3.8 bridging OH per nm²", "note": "0.9 per nm²; Cl partly bonded to the surface's Hf at 3.42 Å; counted from a metastable form of the clean slab; the search also met a lower product of a reaction, at -1.07 eV in r²SCAN+rVV10; its class is unchecked against measurements", "r²SCAN+rVV10": -0.54, "rev-vdW-DF2": -0.43, "RPBE-D3": -0.52, "HSE06-D3": -0.66, "ωB97M-V": -0.59}, {"member": "hydroxylated monoclinic HfO₂(001), with 7.6 bridging OH per nm²", "note": "0.9 per nm²; Cl partly bonded to the surface's Hf at 3.17 Å, hydrogen-bonded; the search also met a lower product of a reaction, at -1.40 eV in r²SCAN+rVV10; its class is unchecked against measurements", "r²SCAN+rVV10": -0.66, "rev-vdW-DF2": -0.54, "RPBE-D3": -0.57, "HSE06-D3": -0.75, "ωB97M-V": -0.71}], "agreement": {"margin": 0.05, "all methods": {"on_each_member's_sign": {"agree": 4, "disagree": 0}, "on_each_pair's_order": {"agree": 5, "disagree": 0, "too_close_to_tell": 1}}, "rev-vdW-DF2 against r²SCAN+rVV10": {"on_each_member's_sign": {"agree": 4, "disagree": 0}, "on_each_pair's_order": {"agree": 6, "disagree": 0}, "mean_difference": 0.162, "mean_absolute_difference_as_percent_of_the_mean_size": 19.0, "mean_absolute_difference_in_changes_between_members_as_percent_of_their_mean_size": 18.7}, "RPBE-D3 against r²SCAN+rVV10": {"on_each_member's_sign": {"agree": 4, "disagree": 0}, "on_each_pair's_order": {"agree": 5, "disagree": 0, "too_close_to_tell": 1}, "mean_difference": 0.175, "mean_absolute_difference_as_percent_of_the_mean_size": 20.5, "mean_absolute_difference_in_changes_between_members_as_percent_of_their_mean_size": 45.6}, "HSE06-D3 against r²SCAN+rVV10": {"on_each_member's_sign": {"agree": 4, "disagree": 0}, "on_each_pair's_order": {"agree": 6, "disagree": 0}, "mean_difference": -0.115, "mean_absolute_difference_as_percent_of_the_mean_size": 13.5, "mean_absolute_difference_in_changes_between_members_as_percent_of_their_mean_size": 11.0}, "ωB97M-V against r²SCAN+rVV10": {"on_each_member's_sign": {"agree": 4, "disagree": 0}, "on_each_pair's_order": {"agree": 6, "disagree": 0}, "mean_difference": -0.035, "mean_absolute_difference_as_percent_of_the_mean_size": 4.7, "mean_absolute_difference_in_changes_between_members_as_percent_of_their_mean_size": 6.6}}}]}